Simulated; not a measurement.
{"material": "P-42₁c Pd₄S(110) on Cmc2₁ Si₂N₂O(100)", "family": "metals on semiconductors and insulators", "design": {"substrate": "Si2N2O", "film": "Pd4S", "fit": 1}, "method": "One abrupt interface between two stoichiometric slabs in vacuum, at 0 K, with the film strained to the substrate. Indices are on the axes of each space group's standard setting. Each crystal was relaxed beforehand in r²SCAN+rVV10 in VASP. The learned potential PET-MAD ranked its faces and endings, and with D3 chose the arrangement, and but for magnetic metals and some other magnets set the film's thinning and inner displacements and each slab's far face, which DFT holds as they are. r²SCAN+rVV10 in our DFT code (PAW, 480 eV, dipole correction) relaxed up to 6 Å on each side of the interface, and the same atoms of each slab alone, for up to three pairs of endings. The values are those of the pair with the highest work of separation less the cost of its two cuts, which is the potential's less what the bare slabs gain in DFT. That pair's bare substrate is then looked up in a table, made once beforehand, of the slabs that this library's calculations relaxed for the same cut of that face. The lowest in the same cell and on the same k-mesh is taken, unless one on another mesh, or in a smaller cell that tiles this one, is clearly lower. Any with more paired anions is passed over. The table's slab is run as it stands, in this cell and on this k-mesh, and here it's 0.34 J/m² lower than the search's own. So the work of separation, the substrate's bare levels and the dipole are that slab's. The bare film is the search's own, and may not be its lowest. The field that carries the joined cell's band edges to the interface is still fitted with the search's own slab. Band edges are those of the unstrained bulk crystals in HSE06, plus any spin–orbit shift, lined up by the atoms' potentials in each slab's middle, and followed to the interface along any field there.", "check_against_measurements": {"summary": "The barriers were compared with published measurements on 249 pairs, whatever face was measured and with a pair's two barriers related by its measured gap, and were 0.45 eV off for electrons and 0.53 for holes (root mean square), with the largest misses on wide gaps. Their differences between two substrates under one metal beat predicting none, though for electrons only narrowly without the gaps of over 5 eV, but those between two metals on one substrate didn't: they were 0.44 eV off against 0.38, though 70% of those measured at 0.2 eV or more had the right sign. The works were compared with those of 62 pairs, mostly from liquid drops on ceramics or glass and then raised by 28% (the median by which the solid metals' calculated surface energies exceed their liquids' measured surface tensions), and were 0.76 J/m² too high on average, most of all on nitrides, SiC and diamond, and their differences were worse than predicting none (1.04 against 0.54 J/m²). The dipole is unchecked. Where two metals' barriers were calculated to differ by 0.65 eV or more, the measured difference was typically a third of that, so a ranking of metals is the calculation's, and may not hold in real contacts. The 25 electron barriers that were calculated at 0.6 eV or less, with 1.5 eV or more for holes, were 0.5 eV too low on average. About a fifth of the library was added after this comparison: most of its magnets, ordered alloys and semimetals, every crystal of over 24 atoms, and those with Pr, Nd or a noble gas. Eleven electron barriers with those metals, seven of them Cr's, were then 0.77 eV off, or 0.43 without Cr on BN, which was 2.2 eV too low. Three more were stopped unfinished.", "properties": {"electron barrier": {"bar": "missed, with an error in a change of substrate of 0.63 eV, against a bar of 0.40 and 1.31 for predicting no change", "least_change_taken_as_resolved": "0.65 eV"}, "hole barrier": {"bar": "missed, with an error in a change of substrate of 0.80 eV, against a bar of 0.40 and 1.71 for predicting no change", "least_change_taken_as_resolved": "0.8 eV"}}, "failed": {"a barrier's change between two metals on one substrate": "an error of 0.44 eV, against a bar of 0.40 and 0.38 for predicting no change", "work of separation": "an error in a change of 1.04 J/m², against a bar of 0.45 and 0.54 for predicting no change"}}, "known_limit": "Against measurements of liquid metals on crystals with a gap, this method's works of separation did worse than predicting no change. They are those of ideal, clean faces, and can be many times the measured ones, above all on diamond, SiC and nitrides.", "warnings": ["Nothing tests how far the two crystals would react in time, or whether this interface could be grown. Other faces, endings or oxygen contents can give very different values."], "caution": "Some of these results are doubtful; see the notes after them.", "substrate": {"formula": "Si2N2O", "space_group": "Cmc2_1", "lattice_lengths_A": [8.874, 5.489, 4.849], "face": "(100)", "cells_in_the_ending": 1, "outer_planes_before_relaxing": "O, Si₂ at 1.6 Å, N₂ at 1.9 Å, N₂ at 2.5 Å (the cut goes through a plane of O₂, and leaves it partly filled, with O)", "on_the_relaxed_bare_face": "each element's outermost atom lies at a depth of 0.0 Å for O, 1.2 Å for Si and 1.4 Å for N", "hse06_gap_eV": 6.65, "r2scan_rvv10_gap_without_spin_orbit_coupling_eV": 5.54, "spin_orbit_coupling_included": false, "bare_ionisation_energy_eV": 8.06, "bare_electron_affinity_eV": 1.41}, "film": {"formula": "Pd4S", "space_group": "P-42_1c", "lattice_lengths_A": [5.136, 5.136, 5.599], "face": "(110)", "cells_in_the_ending": 1, "outer_planes_before_relaxing": "Pd₂, Pd₂ at 0.6 Å, Pd₂ at 1.7 Å, S₂ at 2.1 Å", "on_the_relaxed_bare_face": "each element's outermost atom lies at a depth of 0.0 Å for Pd and 1.8 Å for S", "note": "The lattice lengths are the unstrained crystal's, and the bare levels the strained film's.", "bare_work_function_eV": 4.8}, "fit": "2 cells of Pd₄S(110) on 3 of Si₂N₂O(100), with [001] along [010], in 79.9 Å² and 230 atoms; the film is strained by +0.1% and −2.0% in the plane and +1.2% along its normal", "values": {"electron_barrier_eV": 4.22, "hole_barrier_eV": 2.43, "work_of_separation_J_per_m2": 1.87, "shortest_distance_across_A": 2.09, "interface_dipole_eV": -0.83}, "standard_errors": {}, "definitions": {"electron_barrier_eV": "The substrate's conduction edge less the Fermi level.", "hole_barrier_eV": "The Fermi level less the substrate's valence edge.", "work_of_separation_J_per_m2": "The energy to part the interface into two relaxed slabs, with the film still strained.", "shortest_distance_across_A": "The shortest distance between an atom of the substrate and one of the film.", "interface_dipole_eV": "How far joining raises the film's levels against the substrate's, from where a common vacuum level puts them."}, "search": ["the learned potential PET-MAD, with D3's dispersion, relaxed 32 placings of 2 pairs of endings, and has a work of separation of 2.24 J/m² for this one, against its own bare slabs", "Si₂N₂O ends, before relaxing and in one cell of its face, in O, Si₂ at 1.6 Å, N₂ at 1.9 Å, N₂ at 2.5 Å (the cut goes through a plane of O₂, and leaves it partly filled, with O)", "Pd₄S ends, before relaxing and in one cell of its face, in Pd₂, Pd₂ at 0.6 Å, Pd₂ at 1.7 Å, S₂ at 2.1 Å"], "other_endings": ["with Pd₄S ending in Pd₂, S₂ at 0.4 Å, Pd₂ at 0.9 Å, Pd₂ at 1.9 Å, the search's own cells rank 0.67 J/m² behind in the same DFT, and that pair was taken no further"], "bonding": "shortest distance across 2.09 Å (Pd–O, the film's atom first); contacts within 1.17 times their covalent radii and 0.7 Å of both atoms' shortest: Pd–O 8.8 per nm² at 2.09–2.26 Å, Pd–Si 5.0 per nm² at 2.33–2.51 Å", "structure": {"cell_A": [[0.0, 5.489, 0.0], [-14.547, 0.0, 0.0], [0.0, 0.0, 50.4]], "symbols": "O Si Si N N N N Si Si O O Si Si N N N N Si Si O O Si Si N N N N Si Si O O Si Si N N N N Si Si O O Si Si N N N N Si Si O O Si Si N N N N Si Si O O Si Si N N N N Si Si O O Si Si N N N N Si Si O O Si Si N N N N Si Si O O Si Si N N N N Si Si O O Si Si N N N N Si Si O O Si Si N N N N Si Si O O Si Si N N N N Si Si O O Si Si N N N N Si Si O O Si Si N N N N Si Si O Pd Pd S S Pd Pd Pd Pd Pd Pd Pd Pd S S Pd Pd Pd Pd Pd Pd Pd Pd S S Pd Pd Pd Pd Pd Pd Pd Pd S S Pd Pd Pd Pd Pd Pd Pd Pd S S Pd Pd Pd Pd Pd Pd Pd Pd S S Pd Pd Pd Pd Pd Pd Pd Pd S S Pd Pd Pd Pd Pd Pd Pd Pd S S Pd Pd Pd Pd Pd Pd", "substrate_atoms": 150, "positions_from_the_learned_potential_A": [[-9.36, 1.61, 6.97], [-4.79, 1.88, 8.44], [-7.3, 3.49, 9.0], [-6.48, 2.06, 9.01], [-8.94, 3.45, 9.04], [-8.95, 0.74, 9.63], [-6.49, 4.84, 9.53], [-7.29, 0.85, 9.93], [-4.82, 4.72, 9.94], [-9.47, 4.32, 11.51], [-6.99, 1.15, 11.51], [-4.85, 4.66, 13.08], [-7.27, 0.83, 13.08], [-6.52, 4.81, 13.44], [-8.95, 0.68, 13.44], [-8.95, 3.43, 14.01], [-6.52, 2.06, 14.01], [-7.27, 3.57, 14.38], [-4.85, 1.91, 14.38], [-9.44, 1.57, 15.94], [-7.02, 3.92, 15.94], [-4.85, 1.91, 17.51], [-7.27, 3.57, 17.51], [-6.52, 2.06, 17.87], [-8.95, 3.43, 17.87], [-8.95, 0.68, 18.45], [-6.52, 4.81, 18.45], [-7.27, 0.83, 18.81], [-4.85, 4.66, 18.81], [-9.44, 4.32, 20.38], [-7.02, 1.17, 20.38], [-4.85, 4.66, 21.95], [-7.27, 0.83, 21.95], [-6.52, 4.81, 22.31], [-8.95, 0.68, 22.31], [-8.95, 3.43, 22.89], [-6.52, 2.06, 22.89], [-7.27, 3.57, 23.25], [-4.85, 1.91, 23.25], [-9.36, 1.6, 24.81], [-7.09, 3.92, 24.83], [-4.83, 1.85, 26.37], [-7.26, 3.53, 26.4], [-6.52, 2.0, 26.66], [-8.92, 3.36, 26.88], [-8.92, 0.62, 27.33], [-6.51, 4.75, 27.34], [-7.23, 0.8, 27.69], [-4.83, 4.56, 27.77], [-6.91, 1.23, 29.2], [-4.51, 1.61, 6.97], [-14.49, 1.88, 8.44], [-2.45, 3.49, 9.0], [-1.63, 2.06, 9.01], [-4.09, 3.45, 9.04], [-4.1, 0.74, 9.63], [-1.65, 4.84, 9.53], [-2.44, 0.85, 9.93], [-14.52, 4.72, 9.94], [-4.63, 4.32, 11.51], [-2.14, 1.15, 11.51], [-0.0, 4.66, 13.08], [-2.43, 0.83, 13.08], [-1.68, 4.81, 13.44], [-4.1, 0.68, 13.44], [-4.1, 3.43, 14.01], [-1.68, 2.06, 14.01], [-2.43, 3.57, 14.38], [-0.0, 1.91, 14.38], [-4.59, 1.57, 15.94], [-2.17, 3.92, 15.94], [-0.0, 1.91, 17.51], [-2.43, 3.57, 17.51], [-1.68, 2.06, 17.87], [-4.1, 3.43, 17.87], [-4.1, 0.68, 18.45], [-1.68, 4.81, 18.45], [-2.43, 0.83, 18.81], [-0.0, 4.66, 18.81], [-4.59, 4.32, 20.38], [-2.17, 1.17, 20.38], [-0.0, 4.66, 21.95], [-2.43, 0.83, 21.95], [-1.68, 4.81, 22.31], [-4.1, 0.68, 22.31], [-4.1, 3.43, 22.89], [-1.68, 2.06, 22.89], [-2.43, 3.57, 23.25], [-0.0, 1.91, 23.25], [-4.56, 1.57, 24.8], [-2.17, 3.87, 24.84], [-0.01, 1.86, 26.4], [-2.39, 3.51, 26.42], [-1.66, 1.98, 26.78], [-4.07, 3.34, 26.78], [-4.08, 0.57, 27.23], [-1.62, 4.72, 27.38], [-2.43, 0.74, 27.71], [-14.49, 4.6, 27.82], [-2.34, 0.98, 29.3], [-14.21, 1.61, 6.97], [-9.64, 1.88, 8.44], [-12.15, 3.49, 9.0], [-11.33, 2.06, 9.01], [-13.79, 3.45, 9.04], [-13.8, 0.74, 9.63], [-11.34, 4.84, 9.53], [-12.14, 0.85, 9.93], [-9.67, 4.72, 9.94], [-14.32, 4.32, 11.51], [-11.84, 1.15, 11.51], [-9.7, 4.66, 13.08], [-12.12, 0.83, 13.08], [-11.37, 4.81, 13.44], [-13.8, 0.68, 13.44], [-13.8, 3.43, 14.01], [-11.37, 2.06, 14.01], [-12.12, 3.57, 14.38], [-9.7, 1.91, 14.38], [-14.29, 1.57, 15.94], [-11.87, 3.92, 15.94], [-9.7, 1.91, 17.51], [-12.12, 3.57, 17.51], [-11.37, 2.06, 17.87], [-13.8, 3.43, 17.87], [-13.8, 0.68, 18.45], [-11.37, 4.81, 18.45], [-12.12, 0.83, 18.81], [-9.7, 4.66, 18.81], [-14.29, 4.32, 20.38], [-11.87, 1.17, 20.38], [-9.7, 4.66, 21.95], [-12.12, 0.83, 21.95], [-11.37, 4.81, 22.31], [-13.8, 0.68, 22.31], [-13.8, 3.43, 22.89], [-11.37, 2.06, 22.89], [-12.12, 3.57, 23.25], [-9.7, 1.91, 23.25], [-14.29, 1.59, 24.82], [-11.93, 3.96, 24.8], [-9.66, 1.88, 26.39], [-12.14, 3.51, 26.33], [-11.36, 2.01, 26.57], [-13.78, 3.35, 26.82], [-13.76, 0.63, 27.31], [-11.35, 4.77, 27.19], [-12.08, 0.8, 27.55], [-9.72, 4.64, 27.71], [-11.65, 1.18, 29.05], [-1.62, 3.13, 43.43], [-0.9, 0.38, 43.42], [-3.07, 1.3, 43.08], [-14.0, 4.04, 43.08], [-11.88, 3.09, 42.77], [-12.46, 0.34, 42.78], [-2.69, 4.92, 41.57], [-14.37, 2.18, 41.57], [-14.4, 4.93, 40.95], [-2.67, 2.18, 40.94], [-12.47, 3.18, 39.88], [-11.87, 0.44, 39.89], [-13.99, 1.29, 39.43], [-3.07, 4.03, 39.43], [-0.94, 3.16, 38.99], [-1.58, 0.41, 38.99], [-13.54, 4.91, 37.91], [-10.8, 2.16, 37.91], [-10.8, 4.9, 37.29], [-13.54, 2.16, 37.29], [-1.57, 3.16, 36.22], [-0.94, 0.42, 36.22], [-3.08, 1.29, 35.76], [-13.98, 4.03, 35.77], [-11.85, 3.17, 35.31], [-12.48, 0.42, 35.31], [-2.62, 4.91, 34.25], [-14.42, 2.17, 34.31], [-14.43, 4.9, 33.62], [-2.62, 2.16, 33.59], [-12.51, 3.13, 32.49], [-11.88, 0.31, 32.31], [-14.01, 1.25, 32.26], [-3.04, 4.02, 32.14], [-0.79, 3.09, 31.68], [-1.48, 0.25, 31.51], [-13.71, 4.47, 30.01], [-10.63, 2.3, 30.57], [-10.73, 4.81, 29.85], [-13.49, 1.72, 30.15], [-8.9, 3.13, 43.43], [-8.17, 0.38, 43.42], [-10.34, 1.3, 43.08], [-6.73, 4.04, 43.08], [-4.61, 3.09, 42.77], [-5.18, 0.34, 42.78], [-9.96, 4.92, 41.57], [-7.1, 2.18, 41.57], [-7.12, 4.93, 40.95], [-9.94, 2.18, 40.94], [-5.2, 3.18, 39.88], [-4.6, 0.44, 39.89], [-6.72, 1.29, 39.43], [-10.34, 4.03, 39.43], [-8.21, 3.16, 38.99], [-8.85, 0.41, 38.99], [-6.27, 4.91, 37.91], [-3.53, 2.16, 37.91], [-3.53, 4.9, 37.29], [-6.27, 2.16, 37.29], [-8.84, 3.16, 36.22], [-8.22, 0.42, 36.22], [-10.35, 1.29, 35.76], [-6.71, 4.03, 35.77], [-4.58, 3.17, 35.31], [-5.2, 0.42, 35.31], [-9.95, 4.9, 34.25], [-7.14, 2.19, 34.28], [-7.16, 4.92, 33.61], [-9.91, 2.14, 33.6], [-5.27, 3.21, 32.34], [-4.54, 0.46, 32.54], [-6.71, 1.29, 32.23], [-10.25, 3.91, 32.07], [-8.06, 3.06, 31.58], [-8.95, 0.33, 31.67], [-6.48, 5.17, 30.65], [-3.18, 2.36, 30.64], [-3.92, 4.94, 29.9], [-5.62, 2.94, 29.54]], "relaxed_positions_A": [[-9.36, 1.61, 6.97], [-4.79, 1.88, 8.44], [-7.3, 3.49, 9.0], [-6.48, 2.06, 9.01], [-8.94, 3.45, 9.04], [-8.95, 0.74, 9.63], [-6.49, 4.84, 9.53], [-7.29, 0.85, 9.93], [-4.82, 4.72, 9.94], [-9.47, 4.32, 11.51], [-6.99, 1.15, 11.51], [-4.85, 4.66, 13.08], [-7.27, 0.83, 13.08], [-6.52, 4.81, 13.44], [-8.95, 0.68, 13.44], [-8.95, 3.43, 14.01], [-6.52, 2.06, 14.01], [-7.27, 3.57, 14.38], [-4.85, 1.91, 14.38], [-9.44, 1.57, 15.94], [-7.02, 3.92, 15.94], [-4.85, 1.91, 17.51], [-7.27, 3.57, 17.51], [-6.52, 2.06, 17.87], [-8.95, 3.43, 17.87], [-8.95, 0.68, 18.45], [-6.52, 4.81, 18.45], [-7.27, 0.83, 18.81], [-4.85, 4.66, 18.81], [-9.44, 4.32, 20.38], [-7.02, 1.17, 20.38], [-4.85, 4.66, 21.95], [-7.27, 0.83, 21.95], [-6.52, 4.81, 22.31], [-8.95, 0.68, 22.31], [-8.95, 3.43, 22.89], [-6.52, 2.06, 22.89], [-7.27, 3.57, 23.25], [-4.85, 1.91, 23.25], [-9.35, 1.6, 24.81], [-7.08, 3.92, 24.83], [-4.84, 1.85, 26.37], [-7.26, 3.53, 26.4], [-6.53, 1.99, 26.66], [-8.92, 3.36, 26.88], [-8.93, 0.62, 27.34], [-6.51, 4.74, 27.35], [-7.23, 0.79, 27.7], [-4.83, 4.56, 27.8], [-6.9, 1.22, 29.21], [-4.51, 1.61, 6.97], [-14.49, 1.88, 8.44], [-2.45, 3.49, 9.0], [-1.63, 2.06, 9.01], [-4.09, 3.45, 9.04], [-4.1, 0.74, 9.63], [-1.65, 4.84, 9.53], [-2.44, 0.85, 9.93], [-14.52, 4.72, 9.94], [-4.63, 4.32, 11.51], [-2.14, 1.15, 11.51], [-0.0, 4.66, 13.08], [-2.43, 0.83, 13.08], [-1.68, 4.81, 13.44], [-4.1, 0.68, 13.44], [-4.1, 3.43, 14.01], [-1.68, 2.06, 14.01], [-2.43, 3.57, 14.38], [-0.0, 1.91, 14.38], [-4.59, 1.57, 15.94], [-2.17, 3.92, 15.94], [-0.0, 1.91, 17.51], [-2.43, 3.57, 17.51], [-1.68, 2.06, 17.87], [-4.1, 3.43, 17.87], [-4.1, 0.68, 18.45], [-1.68, 4.81, 18.45], [-2.43, 0.83, 18.81], [-0.0, 4.66, 18.81], [-4.59, 4.32, 20.38], [-2.17, 1.17, 20.38], [-0.0, 4.66, 21.95], [-2.43, 0.83, 21.95], [-1.68, 4.81, 22.31], [-4.1, 0.68, 22.31], [-4.1, 3.43, 22.89], [-1.68, 2.06, 22.89], [-2.43, 3.57, 23.25], [-0.0, 1.91, 23.25], [-4.56, 1.57, 24.8], [-2.17, 3.88, 24.84], [-0.01, 1.86, 26.4], [-2.41, 3.51, 26.41], [-1.67, 1.99, 26.77], [-4.08, 3.35, 26.79], [-4.1, 0.57, 27.23], [-1.63, 4.73, 27.37], [-2.44, 0.74, 27.7], [-14.5, 4.59, 27.82], [-2.37, 0.97, 29.29], [-14.21, 1.61, 6.97], [-9.64, 1.88, 8.44], [-12.15, 3.49, 9.0], [-11.33, 2.06, 9.01], [-13.79, 3.45, 9.04], [-13.8, 0.74, 9.63], [-11.34, 4.84, 9.53], [-12.14, 0.85, 9.93], [-9.67, 4.72, 9.94], [-14.32, 4.32, 11.51], [-11.84, 1.15, 11.51], [-9.7, 4.66, 13.08], [-12.12, 0.83, 13.08], [-11.37, 4.81, 13.44], [-13.8, 0.68, 13.44], [-13.8, 3.43, 14.01], [-11.37, 2.06, 14.01], [-12.12, 3.57, 14.38], [-9.7, 1.91, 14.38], [-14.29, 1.57, 15.94], [-11.87, 3.92, 15.94], [-9.7, 1.91, 17.51], [-12.12, 3.57, 17.51], [-11.37, 2.06, 17.87], [-13.8, 3.43, 17.87], [-13.8, 0.68, 18.45], [-11.37, 4.81, 18.45], [-12.12, 0.83, 18.81], [-9.7, 4.66, 18.81], [-14.29, 4.32, 20.38], [-11.87, 1.17, 20.38], [-9.7, 4.66, 21.95], [-12.12, 0.83, 21.95], [-11.37, 4.81, 22.31], [-13.8, 0.68, 22.31], [-13.8, 3.43, 22.89], [-11.37, 2.06, 22.89], [-12.12, 3.57, 23.25], [-9.7, 1.91, 23.25], [-14.28, 1.58, 24.82], [-11.92, 3.96, 24.79], [-9.66, 1.87, 26.39], [-12.14, 3.51, 26.33], [-11.36, 2.0, 26.56], [-13.78, 3.36, 26.81], [-13.77, 0.62, 27.3], [-11.36, 4.75, 27.2], [-12.08, 0.79, 27.53], [-9.73, 4.63, 27.74], [-11.65, 1.16, 29.04], [-1.61, 3.12, 43.46], [-0.88, 0.38, 43.45], [-3.05, 1.29, 43.11], [-13.99, 4.04, 43.11], [-11.87, 3.08, 42.8], [-12.44, 0.34, 42.81], [-2.68, 4.92, 41.6], [-14.36, 2.17, 41.6], [-14.38, 4.92, 40.98], [-2.65, 2.17, 40.97], [-12.45, 3.17, 39.91], [-11.86, 0.43, 39.92], [-13.98, 1.28, 39.46], [-3.06, 4.02, 39.46], [-0.93, 3.16, 39.02], [-1.56, 0.41, 39.02], [-13.52, 4.9, 37.94], [-10.78, 2.15, 37.94], [-10.78, 4.9, 37.32], [-13.52, 2.16, 37.32], [-1.55, 3.16, 36.25], [-0.93, 0.42, 36.25], [-3.06, 1.29, 35.79], [-13.97, 4.03, 35.8], [-11.84, 3.16, 35.34], [-12.46, 0.41, 35.34], [-2.62, 4.89, 34.28], [-14.42, 2.16, 34.34], [-14.44, 4.9, 33.65], [-2.6, 2.14, 33.63], [-12.48, 3.16, 32.55], [-11.87, 0.37, 32.42], [-14.02, 1.26, 32.29], [-3.04, 3.99, 32.16], [-0.79, 3.06, 31.69], [-1.48, 0.25, 31.58], [-13.74, 4.47, 30.01], [-10.6, 2.27, 30.58], [-10.75, 4.84, 29.91], [-13.39, 1.69, 30.22], [-8.88, 3.12, 43.46], [-8.15, 0.38, 43.45], [-10.32, 1.29, 43.11], [-6.71, 4.04, 43.11], [-4.59, 3.08, 42.8], [-5.17, 0.34, 42.81], [-9.95, 4.92, 41.6], [-7.09, 2.17, 41.6], [-7.11, 4.92, 40.98], [-9.93, 2.17, 40.97], [-5.18, 3.17, 39.91], [-4.58, 0.43, 39.92], [-6.71, 1.28, 39.46], [-10.33, 4.02, 39.46], [-8.2, 3.16, 39.02], [-8.84, 0.41, 39.02], [-6.25, 4.9, 37.94], [-3.51, 2.15, 37.94], [-3.51, 4.9, 37.32], [-6.25, 2.16, 37.32], [-8.82, 3.16, 36.25], [-8.2, 0.42, 36.25], [-10.33, 1.29, 35.79], [-6.7, 4.03, 35.8], [-4.57, 3.16, 35.34], [-5.19, 0.41, 35.34], [-9.94, 4.9, 34.28], [-7.12, 2.18, 34.32], [-7.15, 4.92, 33.65], [-9.87, 2.15, 33.64], [-5.26, 3.18, 32.35], [-4.55, 0.44, 32.58], [-6.74, 1.29, 32.25], [-10.25, 3.9, 32.07], [-8.05, 3.08, 31.62], [-8.93, 0.33, 31.7], [-6.45, 5.17, 30.68], [-3.19, 2.34, 30.64], [-3.9, 4.93, 29.93], [-5.62, 2.93, 29.54]], "largest_force_eV_per_A": 0.029}, "notes_on_the_results": {"warnings": ["The slab of Si₂N₂O carries a field, by which its levels are put 0.27 eV higher at the interface than in its middle. The values are less sure for that.", "Alone, the slab of Si₂N₂O has states deep in its gap, as a face that isn't fully reconstructed does. Its bare levels, the dipole and the work may therefore be far from a real surface's, and so may the line-up where the crystals hardly bond.", "The crystals have begun to react or mix, and the values include that. These atoms have lost at least half of their shortest bonds to their own crystal, and are bonded to the other: 1 Pd of Pd₄S (from S to O).", "Alone, the slab of Si₂N₂O has rearranged, moving an atom of O by 1.6 Å. Its bare levels are that slab's, and the work is measured against it.", "The method joins the film to the table's slab again only where under 0.5 J/m² of work is left, so this joined cell is the search's own, and may not be the lowest. A lower one would have a higher work, and could have another line-up and dipole.", "The comparison with measurements had each search's own bare slabs and joined cell, so it doesn't test a work that is found this way."]}, "run_times": ["structure search with the learned potential PET-MAD and D3 (230 atoms): 768 s on 16 vCPUs (Intel Xeon).", "r²SCAN+rVV10 potentials and edges of a bulk crystal in our DFT code (10 atoms): 12 s on 16 vCPUs (AMD EPYC).", "HSE06 band edges of a bulk crystal in our DFT code (10 atoms): 7 s on 16 vCPUs (AMD EPYC).", "r²SCAN+rVV10 relaxation of a slab in our DFT code, 5 runs (80 to 230 atoms): 184 to 5,532 s each on 16 vCPUs (Intel Xeon).", "r²SCAN+rVV10 single point of a slab in our DFT code, 5 runs (80 to 230 atoms): 86 to 2,907 s each on 16 vCPUs (Intel Xeon).", "r²SCAN+rVV10 single point of the table's slab in our DFT code (150 atoms): 127 s on 16 vCPUs (Intel Xeon).", "HSE06 band edges of Si₂N₂O, at listed points and over the zone, in our DFT code (10 atoms): 11 s on 16 vCPUs (AMD EPYC)."]}